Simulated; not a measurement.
{"series": "Single impacts of Ar at 25 eV on Si(100)-(2×1), with one Cl on each dimer atom, after 3.4 exchanges per nm² of Cl for F, along the normal", "what_changes": "the aim", "about": "These values are gathered from the members' own records, and the series may have further members that aren't given here. A pair of members is compared in the methods that have both. The methods disagree on it if two put it in opposite orders, each by more than any stated margin, and it's otherwise too close to tell if one is within that margin. Signs are counted likewise. A percentage is null where the mean size is within the margin. Agreement between methods doesn't show that they're right.", "quantities": [{"quantity": "the share of its energy that the projectile takes away, in %", "methods_and_checks": ["Each value is from one trajectory of a neutral atom into a slab at rest, by Born–Oppenheimer dynamics in VASP in the functional that is named. It hasn't been checked against measurements. The periodic cells are small, which can change what leaves and the damage. Such cells were tested against much larger ones with Ar, on a learned potential. Where either cell lost an atom off its top, both lost as many in about 70%. The counts of broken bonds differed by 28% of their mean. Bonds are judged by distance."], "members": [{"member": "a point 0.1 Å from the highest Si atom", "note": "In r²SCAN: The Ar is reflected, and keeps 0.93 eV (3.7% of its energy). Nothing else leaves within 493 fs. Once relaxed, atoms of the slab that have moved by over 1 Å: 1 F (it began 1.5 Å above the host's top). The furthest move is 8.00 Å. Bonds between its remaining atoms that are broken: 1 Si–F and 1 Si–Si. New ones: 2 Si–F (1.75 to 1.76 Å).", "r²SCAN": 3.7}, {"member": "point 1 of an evenly scattered sequence", "note": "In r²SCAN: The Ar is reflected, and keeps 1.16 eV (4.6% of its energy). Nothing else leaves within 551 fs. No bond is left broken or new.", "r²SCAN": 4.6}]}, {"quantity": "the projectile's greatest depth beneath the host's highest atom, in Å", "methods_and_checks": ["Each value is from one trajectory of a neutral atom into a slab at rest, by Born–Oppenheimer dynamics in VASP in the functional that is named. It hasn't been checked against measurements."], "members": [{"member": "a point 0.1 Å from the highest Si atom", "r²SCAN": -0.79}, {"member": "point 1 of an evenly scattered sequence", "r²SCAN": 1.09}]}, {"quantity": "the greatest kinetic energy of any of the slab's atoms, in eV", "methods_and_checks": ["Each value is from one trajectory of a neutral atom into a slab at rest, by Born–Oppenheimer dynamics in VASP in the functional that is named. It hasn't been checked against measurements."], "members": [{"member": "a point 0.1 Å from the highest Si atom", "r²SCAN": 14.55}, {"member": "point 1 of an evenly scattered sequence", "r²SCAN": 3.2}]}, {"quantity": "the potential energy at the step with the greatest force on the projectile, in eV", "methods_and_checks": ["Single points in VASP on structures from one r²SCAN trajectory for each member, counted from the slab at rest and the projectile far away. All the methods share those structures, and what an impact leaves is partly chance, so their agreement doesn't make a jump between members a trend. No such energy has been checked against a measurement."], "members": [{"member": "a point 0.1 Å from the highest Si atom", "r²SCAN": 8.72, "r²SCAN+rVV10": 8.6, "PBEsol": 8.3, "RPBE": 9.14}, {"member": "point 1 of an evenly scattered sequence", "r²SCAN": 13.0, "r²SCAN+rVV10": 12.77, "PBEsol": 11.86, "RPBE": 13.45}], "agreement": {"margin": 0.2, "all methods": {"on_each_member's_sign": {"agree": 2, "disagree": 0}, "on_each_pair's_order": {"agree": 1, "disagree": 0}}, "r²SCAN+rVV10 against r²SCAN": {"on_each_member's_sign": {"agree": 2, "disagree": 0}, "on_each_pair's_order": {"agree": 1, "disagree": 0}, "mean_difference": -0.175, "mean_absolute_difference_as_percent_of_the_mean_size": 1.6, "mean_absolute_difference_in_changes_between_members_as_percent_of_their_mean_size": 2.6}, "PBEsol against r²SCAN": {"on_each_member's_sign": {"agree": 2, "disagree": 0}, "on_each_pair's_order": {"agree": 1, "disagree": 0}, "mean_difference": -0.78, "mean_absolute_difference_as_percent_of_the_mean_size": 7.2, "mean_absolute_difference_in_changes_between_members_as_percent_of_their_mean_size": 16.8}, "RPBE against r²SCAN": {"on_each_member's_sign": {"agree": 2, "disagree": 0}, "on_each_pair's_order": {"agree": 1, "disagree": 0}, "mean_difference": 0.435, "mean_absolute_difference_as_percent_of_the_mean_size": 4.0, "mean_absolute_difference_in_changes_between_members_as_percent_of_their_mean_size": 0.7}}}]}